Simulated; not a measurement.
{"formula": "CsCmMo2O8", "space_group": "Pccm", "property": "orbital make-up of the electronic states", "method": {"name": "r²SCAN, with Löwdin's projections of the states", "program": "our DFT code", "known_error": "In our tests on 61 crystals, our DFT code and VASP agreed within 0.05 eV on a centre and 1 point on a share nine times in ten, but another choice of orbitals often changes a share by 10 to 60% of itself, and typically moves a centre by 0.1 eV, or by 0.3 for an early metal's d and 0.7 for a metal's p."}, "notes": ["Our DFT code projects the states on free atoms' orbitals, made orthogonal by Löwdin's method, and our own script averages over energy, so counts and shares are approximate.", "A shell's centre is the mean energy of the middle 80% of its filled states, over all its element's atoms, and its marks are the means around their 10% and 90% points. Its count includes its share of the bonds, so a formally empty shell has one too.", "What a shell has below the lowest energy that is counted, as in the 2s bands of N, O and F, is left out, so its count can be short.", "Energies are from the valence-band top, and states are counted down to −12 eV, or −17 for Cs 5p. A shell may have gaps between its marks, so its centre is a mean and needn't be a level. Weight in a distant band can pull a mark far out, and the centre too.", "In reality the 5f states of Cm are much changed by spin–orbit coupling and by correlation, which are left out, so their figures are only a rough guide.", "The shares of the highest filled and the lowest empty state are means over any states that are degenerate with them. Those within 0.3 eV can differ, since a flatter band nearby can outweigh that state.", "The rest of the states lies in shells that aren't named, such as most elements' outer s, or in no orbital, as between the atoms. Most metals' empty p shells aren't projected on, so their neighbours' counts and shares take in part of that weight.", "The empty d shell of Cs isn't projected on, so the other atoms' shares take in part of that weight.", "The d shell of Cm is wide enough to take in part of the neighbours' states, so its weight in the filled states can be too high.", "These states are calculated without spin–orbit coupling, which would split Cs 5p.", "The remaining notes are on the crystal's structure and ground state.", "Nearly all the compounds of Cm from which the hull is built are copies of like elements' compounds, so a missing competing phase is likelier than usual.", "In a wide-gap oxide of Ti, V, Nb, Ta, Mo or W, the gap in r²SCAN is typically 0 to 15% below the measured edge of absorption, by our tests.", "With spin–orbit coupling a gap in r²SCAN is usually too narrow, so it needn't be nearer the real one than the gap without.", "r²SCAN can choose the wrong magnetic order, or give one to a crystal that really has none."], "structure": {"cell": {"a": 5.105, "b": 9.632, "c": 8.208}, "sites": [["Cs", "2e", 0, 0, 0.25], ["Cm", "2g", 0, 0.5, 0.25], ["Mo", "4q", 0.4797, 0.3018, 0], ["O", "4q", 0.2558, 0.5688, 0], ["O", "4q", 0.3796, 0.8605, 0], ["O", "8r", 0.2664, 0.3102, 0.1711]], "relaxed_in": "r²SCAN", "starting_structure": "a guess, made by putting other elements into another crystal's structure, with its cell estimated from like compounds, by learned potentials and a fit to DFT's volumes"}, "values": {"filled_shells": {"Cs 5p": {"electrons_per_atom": 6.0, "centre_eV": -6.45, "lower_mark_eV": -6.8, "upper_mark_eV": -5.6}, "Cm 6d": {"electrons_per_atom": 1.1, "centre_eV": -3.45, "lower_mark_eV": -4.9, "upper_mark_eV": -1.3}, "Cm 5f": {"electrons_per_atom": 7.1, "centre_eV": -0.5, "lower_mark_eV": -2.0, "upper_mark_eV": -0.1}, "Mo 4d": {"electrons_per_atom": 3.4, "centre_eV": -4.23, "lower_mark_eV": -4.9, "upper_mark_eV": -3.1}, "O 2p": {"electrons_per_atom": 4.7, "centre_eV": -2.55, "lower_mark_eV": -4.6, "upper_mark_eV": -1.0}}, "shares_within_0.3_eV_of_the_valence_band_top_percent": {"Cm 5f": 71, "O 2p": 26, "Mo 4d": 1, "Cm 6d": 1, "the rest": 1}, "shares_within_0.3_eV_of_the_conduction_band_bottom_percent": {"Mo 4d": 55, "O 2p": 30, "Cm 5f": 5, "Cm 6d": 4, "the rest": 6}, "shares_of_the_highest_filled_state_percent": {"Cm 5f": 74, "O 2p": 23, "Cm 6d": 1, "Mo 4d": 1, "the rest": 2}, "shares_of_the_lowest_empty_state_percent": {"Mo 4d": 56, "O 2p": 25, "Cm 6d": 12, "Cm 5f": 2, "the rest": 4}}, "ground_state": {"method": "r²SCAN", "program": "our DFT code", "energy_above_hull_meV_per_atom": 0, "magnetic_order": "antiferromagnetic"}, "notes_on_the_results": {"notes": ["The highest energy at which Cs 5p holds most of the states is −6.10 eV, and the next band begins 0.65 eV above that."]}, "run_times": {"this_property": ["Our DFT code, r²SCAN single point with density of states (24 atoms, 45 k-points, 462-point k-mesh for the density of states, spin-polarised): 3.7 min on 16 vCPUs (Intel Xeon)."]}}